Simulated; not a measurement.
{"film": "amorphous In–Zn oxide (In:Zn = 2:1)", "defect": "an added N₂ molecule", "series": "N₂ molecules in amorphous In–Zn oxide (In:Zn = 2:1), from site to site", "method": "Plane-wave PAW DFT in our DFT code, at the one k-point (¼, ¼, ¼) and at the film's own fixed lattice. r²SCAN found the structures, with the middle of a smooth cutoff at 330 eV in the searches and then at 540 eV. HSE06, DD-PBE0 and HISS are single points at those structures, at 510 eV. DD-PBE0 has 1/ε∞ = 0.246 of exact exchange, by the film's calculated ε∞, and HISS is a double range-separated hybrid. An even number of electrons was relaxed without spin, and then tested for a lower magnetic state in r²SCAN, but not in the hybrids. \"HSE06, relaxed\" is no single point, but has each structure converged again in HSE06. At each charge DFT relaxed starting structures about the site. Where a first round of those gave a form of the wanted sort, with an even number of electrons, a learned potential proposed more. The lowest form of that sort was taken, which needn't be the lowest in the cell. Where hops were searched, it then settled, step by step, into any lower minimum that it reaches with its charge kept, either over less than 0.2 eV or, if that minimum is no hop away, by a way no higher than its lowest hop. The film wasn't annealed about it. Only whole, neutral N₂ was searched. The first starts lay within about 3.5 Å of the chosen O, and were followed wherever they relaxed to. No dispersion correction was added, which would lower a molecule's energy in the film. Its turning and rattling are treated as harmonic vibrations, which is crude in a wide void. A formation energy counts from the free molecule at rest. The edges are from a 2×2×2 mesh through Γ. Electrons that spread over more than a quarter of the atoms are the band's, and give no value. Atoms' charges and spins, lengths and harmonic wavenumbers are r²SCAN's, the last with all but the defect's own atoms held. A free energy adds the ideal gases, those atoms' modes and an O₂'s spin states, less the chosen O's three modes for each O of the film that those atoms include or replace, and no other change in the film's vibrations or edges. To see whether the glass itself had relaxed, each of r²SCAN's forms was undone and relaxed, which can miss a gain. A form one hop away wasn't, and may include one. It's the end of a hop that was recorded, and others may end lower. In, Ga and Zn count as bonded to O, F or N within 2.65, 2.35 and 2.5 Å, and to Cl within 0.35 more. Two anions are bonded within 2.1 Å, or 2.3 with Cl. A metal's count of O leaves out an added O₂. Its bond to O is broken or made if it passes that length by 0.15 Å on both sides. Coordinates are in Å from the middle of the defect's anions, or from the O that has most of a lone hole, as are a form's distances to the chosen site and to other forms. The film's change leaves out any atom that is added or taken out, with its bonds.", "film's_making": "The film is modelled by 8 cubic, periodic and stoichiometric cells of 168 atoms, with no surface and no hydrogen of their own. A learned potential cooled each from a melt, at 30 K/ps from 1,900 to 700 K, at no pressure. Most compositions were cooled more slowly, but those like this one then tend to crystallise. r²SCAN relaxed the cells to zero pressure, though a cube keeps a shear stress of about 1 GPa, and aged them: it put a vacancy (neutral, and +2) or a proton at each O, or a hydride beside each metal atom, relaxed, undid that and relaxed again, and kept any form that was over 0.04 eV lower with no O–O or metal–metal bond. A wider search can still find lower ones. A sputtered or ALD film isn't made so, and its structure may differ.", "known_errors": "At 30 sites of ten such defects in three compositions, r²SCAN's search was repeated with up to twice the starts and other random shakes. Of their 55 forms, 51 kept their energy within 0.05 eV. The other four differed by 0.3 to 0.5 eV (20 to 35% of r²SCAN's mean gap), two each way, so a search can miss a lower form. In cells four times as large, relaxed again in r²SCAN at the lower cutoff and with no new search, 55 formation energies moved by 0.13 eV, and 39 levels by 0.12 (root mean squares; both about 9% of that gap). Those of charged added O, of two holes and of two trapped electrons moved by up to 0.5. At the same structures, 16 r²SCAN levels differed in VASP by 0.04 eV, and 47 formation energies by 0.08 (root mean squares; 3 and 6% of that gap).", "lab_check": "No energy or level of this defect in an amorphous film was compared with a measurement, so those and their trends with composition are unchecked.", "cell": {"atoms": "In48 Zn24 O96", "side_Å": 12.98, "film's_density_g/cm³": 6.48}, "site": "cell 5, site 146, an O that was chosen beside its cell's widest void", "cell's_gap_eV": {"r²SCAN": 0.92, "HSE06": 1.98, "DD-PBE0": 2.63, "HISS": 2.87, "HSE06, relaxed": 2.05}, "charges": [{"charge": "0", "starting_structures": "36", "it_is": "an N₂ molecule", "bonds": ["N–N at 1.100 Å"], "its_anions": [{"atom": "N", "its_metals_(and_how_many_O_each_has)": "Zn at 2.14 Å (4 O)", "Bader_charge_e": -0.1}, {"atom": "N", "its_metals_(and_how_many_O_each_has)": "Zn at 2.24 Å (4 O)", "Bader_charge_e": -0.05}], "from_the_chosen_site_Å": 2.85, "film's_change": {"furthest_move": "O by 0.94 Å", "move_over_0.5_Å": "1 O", "bonds_broken": "1 In–O", "bonds_made": "2 In–O"}, "atoms_within_3.5_Å_xyz": "N 0.16 0.50 0.17; N -0.16 -0.50 -0.17; Zn 1.41 1.91 -0.85; Zn -2.13 -1.43 0.34; O 1.90 -2.04 -0.12; O -0.92 -1.99 1.75; O -0.71 2.45 -1.34; O 2.10 0.44 -1.98; O -2.66 0.32 1.20; In -2.49 1.56 -0.60; O -0.02 1.32 2.70; O -2.70 -0.48 -1.30; O 2.64 1.47 0.82; In 2.91 -0.59 1.07; Zn 0.58 -3.01 0.93; O -0.53 -1.83 -2.59; In 1.55 -1.67 -2.37; In -0.17 -0.66 3.32; O 1.79 -1.19 2.73", "its_own_atoms'_wavenumbers_cm⁻¹": [2306, 319, 298, 261, 229, 139], "formation_energy_eV": {"r²SCAN": 1.31, "HSE06": 1.77, "DD-PBE0": 1.76, "HISS": 1.65, "HSE06, relaxed": 1.75}, "to_add_for_a_free_energy_eV": {"against": "1 bar of N₂", "100 °C": 0.64}}], "note_on_the_runs": "A run of rough relaxations has up to four, with the time of all and the steps of the longest.", "run_times": ["rough r²SCAN relaxations of a search, in our DFT code, 12 runs (168 to 170 atoms): 60 to 1,340 s each on 4 vCPUs (AMD EPYC, Intel Xeon).", "relaxations with a learned potential, and not DFT (170 atoms): 8 s on one shared H100.", "r²SCAN relaxation and single point, in our DFT code, 3 runs (168 to 170 atoms): 171 to 415 s each on 8 vCPUs (AMD EPYC, AMD EPYC 9755).", "single points in HSE06, DD-PBE0, HISS, with the search for lower states, in our DFT code (170 atoms): 54 s on one H100.", "HSE06 relaxation and single point, in our DFT code (170 atoms): 24 s on one H100.", "r²SCAN force constants by finite differences, in our DFT code, 2 runs (168 to 170 atoms): 395 to 709 s each on 8 vCPUs (AMD EPYC 9755).", "the molecule N₂ in each method, with its modes, in our DFT code (2 atoms): 221 s on 8 vCPUs (AMD EPYC 9755).", "single points in HSE06, DD-PBE0, HISS, with the search for lower states, in our DFT code (168 atoms): 37 s on one H200.", "HSE06 relaxation and single point, in our DFT code (168 atoms): 25 s on one H200.", "single points in r²SCAN, HSE06, DD-PBE0, HISS, with the search for lower states, in our DFT code (168 atoms): 121 s on one H200.", "single points in HSE06, with the search for lower states, in our DFT code (168 atoms): 36 s on one H200."]}